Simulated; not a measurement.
{"series": "Adsorption of the hydrides of Si, P, S and Cl on Si(110), with one H on each top Si atom, beyond DFT", "what_changes": "the element", "about": "These values are gathered from the members' own records, and the series may have further members that aren't given here. A pair of members is compared in the methods that have both. The methods disagree on it if two put it in opposite orders, each by more than any stated margin, and it's otherwise too close to tell if one is within that margin. Signs are counted likewise. A percentage is null where the mean size is within the margin. Agreement between methods doesn't show that they're right.", "quantities": [{"quantity": "adsorption energy, in eV", "methods_and_checks": ["Plane-wave PAW DFT, with one adsorbate in a periodic slab's cell. A learned potential proposed the poses, r²SCAN+rVV10 relaxed the best, and the other functionals took its lowest structure, which they relaxed again on metals and left as it was elsewhere, so another form may be lower in them. Each value is for the lowest structure found in which the adsorbate stays whole, counted from the clean slab and the free adsorbate, and is negative for binding. A member that reacted in every start, or in effect in its lowest structure, is missing. Reactions weren't searched for and no barrier was calculated, so a member with no remark on a lower product may be only metastable too. Members can also differ in their cell, as each one's coverage shows, and unlike surfaces in their slab's thickness and in how fully they're ended. The methods beyond DFT are single points on r²SCAN+rVV10's structures. The RPA takes the whole slab and PBEsol's orbitals, and rSE adds renormalised single excitations. A CCSD(T)-corrected value is RPA+rSE's on the slab, or failing that r²SCAN+rVV10's, plus CCSD(T)'s difference from it on a capped cluster."], "members": [{"member": "SiH4", "note": "0.8 per nm²; no bond to the surface; in r²SCAN+rVV10 its class is unchecked against measurements; in CCSD(T) its class is unchecked against measurements", "CCSD(T)-corrected": -0.15, "RPA+rSE": -0.15, "RPA": -0.11, "r²SCAN+rVV10": -0.15, "rev-vdW-DF2": -0.16, "RPBE-D3": -0.15, "HSE06-D3": -0.21, "ωB97M-V": -0.19}, {"member": "H2S", "note": "0.8 per nm²; no bond to the surface; in r²SCAN+rVV10 its class is unchecked against measurements; in CCSD(T) its class is unchecked against measurements", "CCSD(T)-corrected": -0.15, "RPA+rSE": -0.15, "RPA": -0.11, "r²SCAN+rVV10": -0.15, "rev-vdW-DF2": -0.15, "RPBE-D3": -0.16, "HSE06-D3": -0.19, "ωB97M-V": -0.17}, {"member": "HCl", "note": "0.8 per nm²; no bond to the surface; in r²SCAN+rVV10 its class is unchecked against measurements; in CCSD(T) its class is unchecked against measurements", "CCSD(T)-corrected": -0.12, "RPA+rSE": -0.12, "RPA": -0.08, "r²SCAN+rVV10": -0.14, "rev-vdW-DF2": -0.14, "RPBE-D3": -0.15, "HSE06-D3": -0.17, "ωB97M-V": -0.14}], "agreement": {"margin": 0.05, "all methods": {"on_each_member's_sign": {"agree": 3, "disagree": 0}, "on_each_pair's_order": {"agree": 0, "disagree": 0, "too_close_to_tell": 3}}, "RPA+rSE against CCSD(T)-corrected": {"on_each_member's_sign": {"agree": 3, "disagree": 0}, "on_each_pair's_order": {"agree": 0, "disagree": 0, "too_close_to_tell": 3}, "mean_difference": 0.0, "mean_absolute_difference_as_percent_of_the_mean_size": 0.0, "mean_absolute_difference_in_changes_between_members_as_percent_of_their_mean_size": null}, "RPA against CCSD(T)-corrected": {"on_each_member's_sign": {"agree": 3, "disagree": 0}, "on_each_pair's_order": {"agree": 0, "disagree": 0, "too_close_to_tell": 3}, "mean_difference": 0.04, "mean_absolute_difference_as_percent_of_the_mean_size": 28.6, "mean_absolute_difference_in_changes_between_members_as_percent_of_their_mean_size": null}, "r²SCAN+rVV10 against CCSD(T)-corrected": {"on_each_member's_sign": {"agree": 3, "disagree": 0}, "on_each_pair's_order": {"agree": 0, "disagree": 0, "too_close_to_tell": 3}, "mean_difference": -0.00667, "mean_absolute_difference_as_percent_of_the_mean_size": 4.8, "mean_absolute_difference_in_changes_between_members_as_percent_of_their_mean_size": null}, "rev-vdW-DF2 against CCSD(T)-corrected": {"on_each_member's_sign": {"agree": 3, "disagree": 0}, "on_each_pair's_order": {"agree": 0, "disagree": 0, "too_close_to_tell": 3}, "mean_difference": -0.01, "mean_absolute_difference_as_percent_of_the_mean_size": 7.1, "mean_absolute_difference_in_changes_between_members_as_percent_of_their_mean_size": null}, "RPBE-D3 against CCSD(T)-corrected": {"on_each_member's_sign": {"agree": 3, "disagree": 0}, "on_each_pair's_order": {"agree": 0, "disagree": 0, "too_close_to_tell": 3}, "mean_difference": -0.0133, "mean_absolute_difference_as_percent_of_the_mean_size": 9.5, "mean_absolute_difference_in_changes_between_members_as_percent_of_their_mean_size": null}, "HSE06-D3 against CCSD(T)-corrected": {"on_each_member's_sign": {"agree": 3, "disagree": 0}, "on_each_pair's_order": {"agree": 0, "disagree": 0, "too_close_to_tell": 3}, "mean_difference": -0.05, "mean_absolute_difference_as_percent_of_the_mean_size": 35.7, "mean_absolute_difference_in_changes_between_members_as_percent_of_their_mean_size": null}, "ωB97M-V against CCSD(T)-corrected": {"on_each_member's_sign": {"agree": 3, "disagree": 0}, "on_each_pair's_order": {"agree": 0, "disagree": 0, "too_close_to_tell": 3}, "mean_difference": -0.0267, "mean_absolute_difference_as_percent_of_the_mean_size": 19.0, "mean_absolute_difference_in_changes_between_members_as_percent_of_their_mean_size": null}}}]}